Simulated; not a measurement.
{"material": "Fm-3m CrN(100) on Fm-3m RbCl(100)", "family": "junctions of semiconductors and insulators", "design": {"substrate": "RbCl", "film": "CrN", "fit": 1}, "method": "One abrupt interface between two stoichiometric slabs in vacuum, at 0 K, with the film strained to the substrate. Indices are on the axes of each space group's standard setting. Each crystal was relaxed beforehand in r²SCAN+rVV10 in VASP. The learned potential PET-MAD ranked its faces and endings, and with D3 chose the arrangement, and but for magnetic metals and some other magnets set the film's thinning and inner displacements and each slab's far face, which DFT holds as they are. r²SCAN+rVV10 in our DFT code (PAW, 480 eV, dipole correction) relaxed up to 6 Å on each side of the interface, and the same atoms of each slab alone, for up to three pairs of endings. The values are those of the pair with the highest work of separation less the cost of its two cuts, which is the potential's less what the bare slabs gain in DFT. Band edges are those of the unstrained bulk crystals in HSE06, plus any spin–orbit shift from r²SCAN in VASP, lined up by the atoms' potentials in each slab's middle, and followed to the interface along any field there.", "check_against_measurements": {"summary": "The valence offsets were compared with published measurements on 103 pairs, whatever face was measured, and the conduction offsets on 40, many of them derived from measured gaps. They were 0.91 and 0.93 eV off (root mean square). Half of the valence offsets were within 0.38 eV, but 19 missed by over 1 eV, and the worst by 3.9 eV. Sorted afterwards, those with a face that is said to be made neutral by a partly filled plane, or with a warning of a field, did no better than predicting no change, and those with a gap of over 6 eV were about 1.2 eV off. The work and the dipole are unchecked. About a fifth of the library was added after this comparison: most of its magnets, ordered alloys and semimetals, every crystal of over 24 atoms, and those with Pr, Nd or a noble gas.", "properties": {"valence offset": {"bar": "missed, with a mean error in a change of 0.92 eV, against a bar of 0.35 and 1.76 for predicting no change", "least_change_taken_as_resolved": "0.95 eV"}, "conduction offset": {"bar": "missed, with a mean error in a change of 0.70 eV, against a bar of 0.35 and 1.42 for predicting no change", "least_change_taken_as_resolved": "0.95 eV"}}}, "known_limit": "Our DFT code often warns that a k-mesh, which is shifted off Γ, lacks the crystal's symmetry. For 107 bulk crystals with that warning, the HSE06 gaps were within 0.1 eV of VASP's. Its effect on the slabs is untested.", "warnings": ["Real CrN has another antiferromagnetic order than this one.", "HSE06 can miss a magnet's gap by over 1 eV. It makes those of iron(III)'s and chromium(III)'s oxides too wide, and those of manganese(II)'s compounds too narrow.", "Nothing tests how far the two crystals would react in time, or whether this interface could be grown. Other faces, endings or oxygen contents can give very different values."], "substrate": {"formula": "RbCl", "space_group": "Fm-3m", "lattice_lengths_A": [6.553, 6.553, 6.553], "face": "(100)", "cells_in_the_ending": 1, "outer_planes_before_relaxing": "RbCl, RbCl at 3.3 Å", "on_the_relaxed_bare_face": "each element's outermost atom lies at a depth of 0.0 Å for Cl and 0.0 Å for Rb", "hse06_gap_eV": 6.29, "r2scan_rvv10_gap_without_spin_orbit_coupling_eV": 5.52, "spin_orbit_coupling_included": true, "bare_ionisation_energy_eV": 6.96, "bare_electron_affinity_eV": 0.67}, "film": {"formula": "CrN", "space_group": "Fm-3m", "lattice_lengths_A": [4.15, 4.15, 4.15], "face": "(100)", "cells_in_the_ending": 1, "outer_planes_before_relaxing": "Cr₂N₂, Cr₂N₂ at 2.1 Å", "on_the_relaxed_bare_face": "each element's outermost atom lies at a depth of 0.0 Å for N and 0.1 Å for Cr", "space_group_note": "The group is that without the spins. The cell was relaxed in a magnetic order of lower symmetry.", "note": "The lattice lengths are the unstrained crystal's, and the bare levels the strained film's.", "hse06_gap_eV": 1.62, "r2scan_rvv10_gap_without_spin_orbit_coupling_eV": 0.29, "spin_orbit_coupling_included": false, "bare_ionisation_energy_eV": 4.91, "bare_electron_affinity_eV": 3.29}, "fit": "5 cells of CrN(100) on 4 of RbCl(100), with [01-3] along [001], in 85.9 Å² and 268 atoms; the film is strained by +1.7% and −1.8% in the plane and +0.1% along its normal", "values": {"valence_offset_eV": 3.06, "conduction_offset_eV": -1.62, "work_of_separation_J_per_m2": 0.39, "shortest_distance_across_A": 2.66, "interface_dipole_eV": 1.01, "alignment": "straddling (type I), with the lower conduction edge in CrN and the higher valence edge in CrN"}, "standard_errors": {}, "definitions": {"valence_offset_eV": "The film's valence edge less the substrate's.", "conduction_offset_eV": "The film's conduction edge less the substrate's.", "work_of_separation_J_per_m2": "The energy to part the interface into two relaxed slabs, with the film still strained.", "shortest_distance_across_A": "The shortest distance between an atom of the substrate and one of the film.", "interface_dipole_eV": "How far joining raises the film's levels against the substrate's, from where a common vacuum level puts them."}, "search": ["the learned potential PET-MAD, with D3's dispersion, relaxed 32 placings, and has a work of separation of 0.36 J/m² for this one", "RbCl ends, before relaxing and in one cell of its face, in RbCl, RbCl at 3.3 Å", "CrN ends, before relaxing and in one cell of its face, in Cr₂N₂, Cr₂N₂ at 2.1 Å", "the potential has no spin, and was given Al in place of Cr", "in the search, magnetic CrN kept its bulk's structure throughout"], "other_endings": [], "bonding": "shortest distance across 2.66 Å (Cr–Cl, the film's atom first); contacts within 1.17 times their covalent radii and 0.7 Å of both atoms' shortest: Cr–Cl 2.3 per nm² at 2.66 Å, N–Rb 2.3 per nm² at 3.37–3.38 Å, Cr–Rb 9.3 per nm² at 3.49–3.58 Å", "magnetism": ["bulk CrN is antiferromagnetic, with 2.8 µB on Cr, which came lowest from 3 collinear starts in VASP's r²SCAN before it was relaxed, by 23 meV for each magnetic atom; longer and non-collinear orders weren't tried, and the real crystal's may differ", "in our DFT code's spheres, which differ from VASP's, its magnetic atoms nearest the interface have 2.3 to 2.4 µB on Cr, against 2.3 µB on Cr at the bare face; inside the slab they have 2.3 to 2.4 µB on Cr", "CrN's cells are counted as magnetic ones, and its slab's moments needn't cancel", "with spins started as in the bulk, the joined cell has 0.0 µB, and its parts 0.0"], "moments_of_the_structures_atoms_bohr_magnetons": [-0.0, 0.0, -0.0, 0.0, -0.0, 0.0, 0.0, -0.0, -0.0, 0.0, 0.0, -0.0, 0.0, 0.0, 0.0, 0.0, -0.0, 0.0, 0.0, -0.0, -0.0, 0.0, 0.0, -0.01, 0.0, -0.0, 0.0, -0.0, 0.0, -0.0, -0.0, 0.0, 0.0, -0.0, -0.0, 0.0, -0.0, 0.0, -0.0, -0.0, 0.0, -0.0, -0.0, 0.0, 0.0, -0.0, -0.0, 0.01, 2.42, -0.0, -2.42, 0.0, 2.35, 0.04, -2.35, -0.04, 2.36, -0.0, -2.37, 0.0, 2.36, -0.0, -2.36, 0.0, 2.36, 0.0, -2.36, -0.0, 2.36, -0.0, -2.36, -0.0, 2.36, 0.0, -2.36, -0.0, 2.35, 0.0, -2.35, -0.0, 2.35, -0.0, -2.35, 0.0, 2.32, -0.03, -2.3, 0.03, 2.26, -0.01, -2.43, 0.01, 2.42, -0.0, -2.42, 0.0, 2.35, 0.04, -2.35, -0.04, 2.36, -0.0, -2.36, 0.0, 2.36, -0.0, -2.36, 0.0, 2.36, 0.0, -2.36, -0.0, 2.36, 0.0, -2.36, 0.0, 2.36, 0.0, -2.36, -0.0, 2.35, 0.0, -2.34, -0.0, 2.35, 0.0, -2.35, 0.0, 2.29, -0.03, -2.33, 0.03, 2.28, -0.01, -2.27, 0.01, 2.42, -0.0, -2.42, 0.0, 2.35, 0.04, -2.35, -0.04, 2.36, -0.0, -2.36, 0.0, 2.36, -0.0, -2.36, 0.0, 2.36, 0.0, -2.36, -0.0, 2.36, 0.0, -2.36, 0.0, 2.36, 0.0, -2.36, -0.0, 2.35, 0.0, -2.35, 0.0, 2.35, -0.0, -2.36, 0.0, 2.31, -0.03, -2.32, 0.03, 2.43, -0.01, -2.28, 0.01, 2.42, -0.0, -2.42, 0.0, 2.35, 0.04, -2.35, -0.04, 2.36, -0.0, -2.36, 0.0, 2.36, -0.0, -2.36, 0.0, 2.36, 0.0, -2.36, -0.0, 2.36, 0.0, -2.36, -0.0, 2.36, 0.0, -2.36, -0.0, 2.34, 0.0, -2.35, -0.0, 2.35, -0.0, -2.35, -0.0, 2.3, -0.03, -2.29, 0.03, 2.27, -0.01, -2.26, 0.01, 2.42, -0.0, -2.42, 0.0, 2.35, 0.04, -2.35, -0.04, 2.36, -0.0, -2.36, 0.0, 2.36, -0.0, -2.36, 0.0, 2.36, 0.0, -2.36, -0.0, 2.36, -0.0, -2.36, -0.0, 2.36, 0.0, -2.36, -0.0, 2.35, -0.0, -2.35, -0.0, 2.36, -0.0, -2.35, 0.0, 2.33, -0.03, -2.31, 0.03, 2.28, -0.01, -2.27, 0.01], "structure": {"cell_A": [[4.634, 4.634, 0.0], [-9.268, 9.268, 0.0], [0.0, 0.0, 53.76]], "symbols": "Rb Cl Rb Cl Rb Cl Rb Cl Rb Cl Rb Cl Rb Cl Rb Cl Rb Cl Rb Cl Rb Cl Rb Cl Rb Cl Rb Cl Rb Cl Rb Cl Rb Cl Rb Cl Rb Cl Rb Cl Rb Cl Rb Cl Rb Cl Rb Cl Cr N Cr N Cr N Cr N Cr N Cr N Cr N Cr N Cr N Cr N Cr N Cr N Cr N Cr N Cr N Cr N Cr N Cr N Cr N Cr N Cr N Cr N Cr N Cr N Cr N Cr N Cr N Cr N Cr N Cr N Cr N Cr N Cr N Cr N Cr N Cr N Cr N Cr N Cr N Cr N Cr N Cr N Cr N Cr N Cr N Cr N Cr N Cr N Cr N Cr N Cr N Cr N Cr N Cr N Cr N Cr N Cr N Cr N Cr N Cr N Cr N Cr N Cr N Cr N Cr N Cr N Cr N Cr N Cr N Cr N Cr N Cr N Cr N Cr N Cr N Cr N Cr N Cr N Cr N Cr N Cr N Cr N Cr N Cr N Cr N Cr N Cr N Cr N Cr N Cr N Cr N Cr N Cr N Cr N Cr N Cr N Cr N Cr N Cr N Cr N Cr N Cr N Cr N Cr N Cr N Cr N Cr N Cr N Cr N Cr N", "substrate_atoms": 48, "positions_from_the_learned_potential_A": [[-2.32, 6.95, 6.74], [-0.0, 9.27, 6.74], [-4.63, 4.64, 10.0], [-2.31, 6.96, 9.99], [-2.32, 6.95, 13.28], [-4.63, 4.63, 13.28], [-4.63, 4.63, 16.56], [-2.32, 6.95, 16.56], [-2.3, 6.94, 19.77], [-4.61, 4.62, 19.85], [-4.6, 4.61, 23.06], [-2.31, 6.98, 22.96], [-6.95, 6.95, 6.74], [-4.64, 9.27, 6.74], [-4.63, 9.28, 10.0], [-6.95, 6.96, 9.99], [-2.32, 11.58, 13.28], [-4.63, 9.27, 13.28], [-4.63, 9.27, 16.56], [-2.32, 11.58, 16.56], [-2.3, 11.56, 19.88], [-4.62, 9.25, 19.84], [-4.64, 9.24, 23.06], [-2.29, 11.53, 23.37], [2.31, 2.32, 6.74], [4.63, 4.64, 6.74], [-9.26, 9.28, 10.0], [2.32, 2.32, 9.99], [2.32, 2.32, 13.28], [0.0, 0.0, 13.28], [0.0, 0.0, 16.56], [2.32, 2.32, 16.56], [-6.94, 11.58, 19.76], [-4.62, 13.88, 19.84], [-9.24, 9.24, 23.06], [-6.96, 11.58, 22.95], [-2.32, 2.32, 6.74], [-0.0, 4.64, 6.74], [0.01, 4.64, 10.0], [-2.31, 2.32, 9.99], [2.32, 6.95, 13.28], [0.0, 4.63, 13.28], [0.0, 4.63, 16.56], [2.32, 6.95, 16.56], [2.34, 6.93, 19.89], [0.02, 4.62, 19.85], [0.01, 4.61, 23.06], [2.36, 6.9, 23.36], [-4.18, 4.62, 47.02], [-2.32, 3.69, 47.02], [-1.4, 5.55, 47.02], [-0.47, 7.4, 47.02], [-2.22, 3.73, 44.95], [-1.3, 5.58, 44.95], [-0.37, 7.43, 44.95], [-4.08, 4.65, 44.95], [-1.19, 5.61, 42.87], [-0.27, 7.47, 42.87], [-3.97, 4.69, 42.87], [-2.12, 3.76, 42.87], [-0.17, 7.5, 40.8], [-3.87, 4.72, 40.8], [-2.02, 3.79, 40.8], [-1.09, 5.65, 40.8], [-3.77, 4.75, 38.73], [-1.92, 3.83, 38.73], [-0.99, 5.68, 38.73], [-0.07, 7.53, 38.73], [-1.82, 3.86, 36.65], [-0.89, 5.71, 36.65], [0.03, 7.57, 36.65], [-3.67, 4.79, 36.65], [-0.79, 5.75, 34.58], [0.14, 7.6, 34.58], [-3.57, 4.82, 34.58], [-1.72, 3.89, 34.58], [0.24, 7.64, 32.5], [-3.47, 4.85, 32.5], [-1.62, 3.93, 32.5], [-0.69, 5.78, 32.5], [-3.37, 4.89, 30.43], [-1.52, 3.96, 30.43], [-0.59, 5.82, 30.43], [0.34, 7.67, 30.43], [-1.42, 3.99, 28.36], [-0.49, 5.85, 28.36], [0.44, 7.7, 28.36], [-3.27, 4.92, 28.36], [-0.39, 5.88, 26.28], [0.54, 7.74, 26.28], [2.39, 6.81, 26.28], [-1.32, 4.03, 26.28], [-5.1, 7.4, 47.02], [-3.25, 6.47, 47.02], [-2.32, 8.33, 47.02], [-1.4, 10.18, 47.02], [-3.15, 6.51, 44.95], [-2.22, 8.36, 44.95], [-1.3, 10.21, 44.95], [-5.0, 7.43, 44.95], [-2.12, 8.39, 42.87], [-1.19, 10.25, 42.87], [-4.9, 7.47, 42.87], [-3.05, 6.54, 42.87], [-1.09, 10.28, 40.8], [-4.8, 7.5, 40.8], [-2.95, 6.57, 40.8], [-2.02, 8.43, 40.8], [-4.7, 7.53, 38.73], [-2.85, 6.61, 38.73], [-1.92, 8.46, 38.73], [-5.63, 5.68, 38.73], [-2.75, 6.64, 36.65], [-1.82, 8.49, 36.65], [-5.53, 5.71, 36.65], [-4.6, 7.57, 36.65], [-1.72, 8.53, 34.58], [-5.43, 5.75, 34.58], [-4.5, 7.6, 34.58], [-2.65, 6.67, 34.58], [-5.32, 5.78, 32.5], [-4.4, 7.64, 32.5], [-2.54, 6.71, 32.5], [-1.62, 8.56, 32.5], [-4.3, 7.67, 30.43], [-2.44, 6.74, 30.43], [-1.52, 8.6, 30.43], [-5.22, 5.82, 30.43], [-2.34, 6.78, 28.36], [-1.42, 8.63, 28.36], [-5.12, 5.85, 28.36], [-4.2, 7.7, 28.36], [-1.32, 8.66, 26.28], [-5.02, 5.88, 26.28], [-3.17, 4.96, 26.28], [-2.24, 6.81, 26.28], [-6.03, 10.18, 47.02], [-4.18, 9.25, 47.02], [-3.25, 11.11, 47.02], [-6.96, 8.33, 47.02], [-4.08, 9.29, 44.95], [-3.15, 11.14, 44.95], [-6.86, 8.36, 44.95], [-5.93, 10.21, 44.95], [-3.05, 11.17, 42.87], [-6.76, 8.39, 42.87], [-5.83, 10.25, 42.87], [-3.97, 9.32, 42.87], [-6.65, 8.43, 40.8], [-5.73, 10.28, 40.8], [-3.87, 9.35, 40.8], [-2.95, 11.21, 40.8], [-5.63, 10.31, 38.73], [-3.77, 9.39, 38.73], [-2.85, 11.24, 38.73], [-6.55, 8.46, 38.73], [-3.67, 9.42, 36.65], [-2.75, 11.28, 36.65], [-6.45, 8.49, 36.65], [-5.53, 10.35, 36.65], [-2.65, 11.31, 34.58], [-6.35, 8.53, 34.58], [-5.43, 10.38, 34.58], [-3.57, 9.46, 34.58], [-6.25, 8.56, 32.5], [-5.32, 10.42, 32.5], [-3.47, 9.49, 32.5], [-2.54, 11.34, 32.5], [-5.22, 10.45, 30.43], [-3.37, 9.52, 30.43], [-2.44, 11.38, 30.43], [-6.15, 8.6, 30.43], [-3.27, 9.56, 28.36], [-2.34, 11.41, 28.36], [-6.05, 8.63, 28.36], [-5.12, 10.48, 28.36], [-2.24, 11.44, 26.28], [-5.95, 8.66, 26.28], [-4.1, 7.74, 26.28], [-3.17, 9.59, 26.28], [2.31, 3.69, 47.02], [-5.1, 12.03, 47.02], [-8.81, 9.25, 47.02], [1.38, 1.84, 47.02], [-5.0, 12.07, 44.95], [-8.71, 9.29, 44.95], [1.49, 1.87, 44.95], [2.41, 3.73, 44.95], [-8.61, 9.32, 42.87], [1.59, 1.91, 42.87], [2.51, 3.76, 42.87], [-4.9, 12.1, 42.87], [1.69, 1.94, 40.8], [2.61, 3.79, 40.8], [-4.8, 12.13, 40.8], [-8.51, 9.35, 40.8], [2.71, 3.83, 38.73], [-4.7, 12.17, 38.73], [-8.41, 9.39, 38.73], [1.79, 1.97, 38.73], [-4.6, 12.2, 36.65], [-8.31, 9.42, 36.65], [1.89, 2.01, 36.65], [2.81, 3.86, 36.65], [-8.21, 9.46, 34.58], [1.99, 2.04, 34.58], [2.92, 3.89, 34.58], [-4.5, 12.24, 34.58], [-7.18, 11.34, 32.5], [3.02, 3.93, 32.5], [-4.4, 12.27, 32.5], [-8.11, 9.49, 32.5], [3.12, 3.96, 30.43], [-4.3, 12.3, 30.43], [-8.0, 9.52, 30.43], [-7.08, 11.38, 30.43], [-4.2, 12.34, 28.36], [-7.9, 9.56, 28.36], [-6.98, 11.41, 28.36], [3.22, 3.99, 28.36], [-7.8, 9.59, 26.28], [-6.88, 11.44, 26.28], [-5.02, 10.52, 26.28], [-4.1, 12.37, 26.28], [1.38, 6.47, 47.02], [3.24, 5.55, 47.02], [-0.47, 2.77, 47.02], [0.46, 4.62, 47.02], [3.34, 5.58, 44.95], [-0.37, 2.8, 44.95], [0.56, 4.65, 44.95], [1.49, 6.51, 44.95], [-0.27, 2.83, 42.87], [0.66, 4.69, 42.87], [1.59, 6.54, 42.87], [3.44, 5.61, 42.87], [0.76, 4.72, 40.8], [1.69, 6.57, 40.8], [3.54, 5.65, 40.8], [-0.17, 2.87, 40.8], [1.79, 6.61, 38.73], [-0.99, 1.05, 38.73], [-0.07, 2.9, 38.73], [0.86, 4.75, 38.73], [-0.89, 1.08, 36.65], [0.03, 2.93, 36.65], [0.96, 4.79, 36.65], [1.89, 6.64, 36.65], [0.14, 2.97, 34.58], [1.06, 4.82, 34.58], [1.99, 6.67, 34.58], [-0.79, 1.11, 34.58], [1.16, 4.85, 32.5], [2.09, 6.71, 32.5], [-0.69, 1.15, 32.5], [0.24, 3.0, 32.5], [2.19, 6.74, 30.43], [-0.59, 1.18, 30.43], [0.34, 3.03, 30.43], [1.26, 4.89, 30.43], [-0.49, 1.21, 28.36], [0.44, 3.07, 28.36], [1.36, 4.92, 28.36], [2.29, 6.78, 28.36], [0.54, 3.1, 26.28], [1.46, 4.96, 26.28], [3.32, 4.03, 26.28], [-0.39, 1.25, 26.28]], "relaxed_positions_A": [[-2.32, 6.95, 6.74], [-0.0, 9.27, 6.74], [-4.63, 4.64, 10.0], [-2.31, 6.96, 9.99], [-2.32, 6.95, 13.28], [-4.63, 4.63, 13.28], [-4.63, 4.63, 16.56], [-2.32, 6.95, 16.56], [-2.3, 6.94, 19.78], [-4.61, 4.62, 19.85], [-4.59, 4.6, 23.15], [-2.3, 6.95, 22.94], [-6.95, 6.95, 6.74], [-4.64, 9.27, 6.74], [-4.63, 9.28, 10.0], [-6.95, 6.96, 9.99], [-2.32, 11.58, 13.28], [-4.63, 9.27, 13.28], [-4.63, 9.27, 16.56], [-2.32, 11.58, 16.56], [-2.3, 11.56, 19.92], [-4.62, 9.25, 19.85], [-4.63, 9.24, 23.14], [-2.28, 11.52, 23.51], [2.31, 2.32, 6.74], [4.63, 4.64, 6.74], [-9.26, 9.28, 10.0], [2.32, 2.32, 9.99], [2.32, 2.32, 13.28], [0.0, 0.0, 13.28], [0.0, 0.0, 16.56], [2.32, 2.32, 16.56], [-6.94, 11.57, 19.78], [-4.61, 13.88, 19.85], [-9.23, 9.23, 23.15], [-6.94, 11.57, 22.94], [-2.32, 2.32, 6.74], [-0.0, 4.64, 6.74], [0.01, 4.64, 10.0], [-2.31, 2.32, 9.99], [2.32, 6.95, 13.28], [0.0, 4.63, 13.28], [0.0, 4.63, 16.56], [2.32, 6.95, 16.56], [2.34, 6.93, 19.93], [0.01, 4.62, 19.85], [0.01, 4.61, 23.14], [2.36, 6.88, 23.51], [-4.18, 4.62, 46.98], [-2.32, 3.7, 46.98], [-1.4, 5.55, 46.98], [-0.47, 7.4, 46.98], [-2.22, 3.73, 44.9], [-1.3, 5.58, 44.9], [-0.37, 7.44, 44.9], [-4.08, 4.66, 44.9], [-1.2, 5.62, 42.83], [-0.27, 7.47, 42.83], [-3.98, 4.69, 42.83], [-2.12, 3.76, 42.83], [-0.17, 7.5, 40.75], [-3.88, 4.72, 40.75], [-2.02, 3.8, 40.75], [-1.1, 5.65, 40.75], [-3.77, 4.76, 38.68], [-1.92, 3.83, 38.68], [-0.99, 5.68, 38.68], [-0.07, 7.54, 38.68], [-1.82, 3.86, 36.6], [-0.89, 5.72, 36.6], [0.03, 7.57, 36.6], [-3.67, 4.79, 36.6], [-0.79, 5.75, 34.53], [0.13, 7.6, 34.53], [-3.57, 4.82, 34.53], [-1.72, 3.9, 34.53], [0.23, 7.64, 32.46], [-3.47, 4.86, 32.46], [-1.62, 3.93, 32.46], [-0.69, 5.78, 32.46], [-3.37, 4.89, 30.4], [-1.52, 3.96, 30.4], [-0.59, 5.82, 30.4], [0.34, 7.67, 30.4], [-1.41, 3.99, 28.31], [-0.51, 5.84, 28.31], [0.45, 7.71, 28.31], [-3.29, 4.92, 28.31], [-0.38, 5.91, 26.36], [0.52, 7.75, 26.26], [2.4, 6.82, 26.17], [-1.31, 4.04, 26.25], [-5.1, 7.4, 46.98], [-3.25, 6.48, 46.98], [-2.32, 8.33, 46.98], [-1.4, 10.18, 46.98], [-3.15, 6.51, 44.9], [-2.22, 8.36, 44.9], [-1.3, 10.22, 44.9], [-5.0, 7.44, 44.9], [-2.12, 8.4, 42.83], [-1.2, 10.25, 42.83], [-4.9, 7.47, 42.83], [-3.05, 6.54, 42.83], [-1.1, 10.28, 40.75], [-4.8, 7.5, 40.75], [-2.95, 6.58, 40.75], [-2.02, 8.43, 40.75], [-4.7, 7.54, 38.68], [-2.85, 6.61, 38.68], [-1.92, 8.46, 38.68], [-5.63, 5.68, 38.68], [-2.75, 6.64, 36.6], [-1.82, 8.5, 36.6], [-5.53, 5.72, 36.6], [-4.6, 7.57, 36.6], [-1.72, 8.53, 34.53], [-5.43, 5.75, 34.53], [-4.5, 7.6, 34.53], [-2.65, 6.68, 34.53], [-5.33, 5.78, 32.46], [-4.4, 7.64, 32.46], [-2.55, 6.71, 32.46], [-1.62, 8.56, 32.46], [-4.3, 7.67, 30.4], [-2.45, 6.74, 30.41], [-1.52, 8.6, 30.4], [-5.23, 5.82, 30.4], [-2.34, 6.78, 28.35], [-1.44, 8.63, 28.31], [-5.13, 5.85, 28.31], [-4.22, 7.7, 28.3], [-1.33, 8.66, 26.35], [-5.02, 5.87, 26.25], [-3.13, 4.97, 26.36], [-2.25, 6.81, 26.33], [-6.03, 10.18, 46.98], [-4.18, 9.26, 46.98], [-3.25, 11.11, 46.98], [-6.96, 8.33, 46.98], [-4.08, 9.29, 44.9], [-3.15, 11.14, 44.9], [-6.86, 8.36, 44.9], [-5.93, 10.22, 44.9], [-3.05, 11.18, 42.83], [-6.76, 8.4, 42.83], [-5.83, 10.25, 42.83], [-3.98, 9.32, 42.83], [-6.66, 8.43, 40.75], [-5.73, 10.28, 40.75], [-3.88, 9.36, 40.75], [-2.95, 11.21, 40.75], [-5.63, 10.32, 38.68], [-3.77, 9.39, 38.68], [-2.85, 11.24, 38.68], [-6.56, 8.46, 38.68], [-3.67, 9.42, 36.6], [-2.75, 11.28, 36.6], [-6.45, 8.5, 36.6], [-5.53, 10.35, 36.6], [-2.65, 11.31, 34.53], [-6.35, 8.53, 34.53], [-5.43, 10.38, 34.53], [-3.57, 9.46, 34.53], [-6.25, 8.56, 32.46], [-5.33, 10.42, 32.46], [-3.47, 9.49, 32.46], [-2.55, 11.34, 32.46], [-5.22, 10.45, 30.4], [-3.37, 9.52, 30.4], [-2.45, 11.38, 30.38], [-6.15, 8.6, 30.4], [-3.26, 9.57, 28.31], [-2.36, 11.41, 28.27], [-6.05, 8.62, 28.31], [-5.14, 10.48, 28.31], [-2.24, 11.45, 26.17], [-5.94, 8.68, 26.25], [-4.07, 7.73, 26.34], [-3.19, 9.58, 26.25], [2.31, 3.7, 46.98], [-5.1, 12.04, 46.98], [-8.81, 9.26, 46.98], [1.38, 1.84, 46.98], [-5.0, 12.07, 44.9], [-8.71, 9.29, 44.9], [1.48, 1.87, 44.9], [2.41, 3.73, 44.9], [-8.61, 9.32, 42.83], [1.58, 1.91, 42.83], [2.51, 3.76, 42.83], [-4.9, 12.1, 42.83], [1.69, 1.94, 40.75], [2.61, 3.8, 40.75], [-4.8, 12.14, 40.75], [-8.51, 9.36, 40.75], [2.71, 3.83, 38.68], [-4.7, 12.17, 38.68], [-8.41, 9.39, 38.68], [1.79, 1.98, 38.68], [-4.6, 12.2, 36.6], [-8.31, 9.42, 36.6], [1.89, 2.01, 36.6], [2.81, 3.86, 36.6], [-8.21, 9.46, 34.53], [1.99, 2.04, 34.53], [2.91, 3.9, 34.53], [-4.5, 12.24, 34.53], [-7.18, 11.34, 32.46], [3.01, 3.93, 32.46], [-4.4, 12.27, 32.46], [-8.11, 9.49, 32.46], [3.12, 3.96, 30.4], [-4.3, 12.3, 30.4], [-8.01, 9.52, 30.4], [-7.08, 11.38, 30.41], [-4.18, 12.34, 28.31], [-7.93, 9.55, 28.31], [-6.97, 11.42, 28.35], [3.2, 3.99, 28.31], [-7.77, 9.6, 26.36], [-6.88, 11.44, 26.33], [-5.02, 10.54, 26.36], [-4.12, 12.39, 26.26], [1.38, 6.48, 46.98], [3.24, 5.55, 46.98], [-0.47, 2.77, 46.98], [0.46, 4.62, 46.98], [3.34, 5.58, 44.9], [-0.37, 2.8, 44.9], [0.56, 4.66, 44.9], [1.48, 6.51, 44.9], [-0.27, 2.84, 42.83], [0.66, 4.69, 42.83], [1.58, 6.54, 42.83], [3.44, 5.62, 42.83], [0.76, 4.72, 40.75], [1.69, 6.58, 40.75], [3.54, 5.65, 40.75], [-0.17, 2.87, 40.75], [1.79, 6.61, 38.68], [-0.99, 1.05, 38.68], [-0.07, 2.9, 38.68], [0.86, 4.76, 38.68], [-0.89, 1.08, 36.6], [0.03, 2.94, 36.6], [0.96, 4.79, 36.6], [1.89, 6.64, 36.6], [0.13, 2.97, 34.53], [1.06, 4.82, 34.53], [1.99, 6.68, 34.53], [-0.79, 1.12, 34.53], [1.16, 4.86, 32.46], [2.09, 6.71, 32.46], [-0.69, 1.15, 32.46], [0.23, 3.0, 32.46], [2.18, 6.74, 30.38], [-0.6, 1.18, 30.4], [0.33, 3.04, 30.4], [1.26, 4.89, 30.4], [-0.49, 1.22, 28.31], [0.41, 3.06, 28.3], [1.37, 4.94, 28.31], [2.28, 6.78, 28.26], [0.56, 3.09, 26.34], [1.44, 4.95, 26.25], [3.31, 4.03, 26.35], [-0.38, 1.24, 26.25]], "largest_force_eV_per_A": 0.038}, "run_times": ["structure search with the learned potential PET-MAD and D3 (268 atoms): 148 s on 16 vCPUs (AMD EPYC).", "r²SCAN+rVV10 potentials and edges of a bulk crystal in our DFT code, 2 runs (2 to 4 atoms): 4 to 5 s each on 16 vCPUs (AMD EPYC).", "HSE06 band edges of a bulk crystal in our DFT code, 2 runs (2 to 4 atoms): 5 to 26 s each on 16 vCPUs (AMD EPYC, Intel Xeon).", "r²SCAN+rVV10 relaxation of a slab in our DFT code, 2 runs (220 to 268 atoms): 553 to 2,969 s each on 60 vCPUs (Intel Xeon).", "r²SCAN+rVV10 single point of a slab in our DFT code, 2 runs (220 to 268 atoms): 79 to 528 s each on 60 vCPUs (Intel Xeon).", "r²SCAN+rVV10 relaxation of a slab in our DFT code (48 atoms): 31 s on 16 vCPUs (Intel Xeon).", "r²SCAN+rVV10 single point of a slab in our DFT code (48 atoms): 41 s on 16 vCPUs (Intel Xeon)."]}